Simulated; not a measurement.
{"property": "local vibrational modes of a defect", "host": "bixbyite Y₂O₃", "formula": "Y2O3", "defect": "Al on a site of Y paired with Si on a site of Y", "symbol": "Al_Y–Si_Y", "charge": "-1", "space_group_of_the_host": "Ia-3", "series": ["Local modes of Si on a site of Y paired with another defect, in bixbyite Y₂O₃", "Local modes of Al_Y–Si_Y in bixbyite Y₂O₃, by charge", "Local modes of Al_Y–Si_Y(-1) across hosts"], "method": "Every value is calculated by DFT, and not measured, in the plane-wave PAW program VASP 6.6.1, and is in the meta-GGA r²SCAN unless it's under another method's name. The cell has 80 sites, on the lattice of r²SCAN in our DFT code, with one mean-value k-point, a cutoff of 500 eV and the PAW files Al, O_GW_new, Si and Y_sv. Its charge has a uniform background, and its forces no correction for that. Each run began with a rough one in PBEsol, from neutral atoms, whose mismatch in charge can set off a BRMIX warning there. The form and spin that it starts from were the lowest at this charge in HSE06, in a search of many sites, shapes and spins in our DFT code, on an earlier build, in which this charge is stable for some Fermi levels. That leaves out states whose carrier spreads into the host's bands. Such a search misses a lower form in about 4% of cases. r²SCAN relaxed that start, and moved each light atom (Si#1 and Al#2) by ±0.02 Å along three axes. The other force constants began as the perfect supercell's in r²SCAN, with guessed springs for new bonds. Those that a local mode needs were then calculated, by further moves along it, until at least 95% of it lay along calculated moves. That analysis is by our own code. To compare methods, the screened hybrid HSE06 and the GGAs PBEsol and RPBE were each set to relax the defect in that cell, and to move it there along the highest of those modes, up to three (only the highest of a degenerate set), allowing for a small change in their shape. All keep that one lattice. Each method's own would change its values. There is no dispersion term, spin–orbit coupling, temperature or zero-point expansion of the lattice.", "lab_check": "For modes of heavier atoms, r²SCAN passed a check against 45 measured lines in semiconductors, with none in an oxide. It found no mode for one. Its harmonic values of the rest were 2.0% off on average and 9% at worst, and its changes between defects in one host were 8% off, with the right sign in 269 of the 270 that were over 3%. HSE06 was about 2% off, and PBEsol and RPBE 3 to 4% too low. Over both H and heavier atoms, 45 isotope shifts were 4.6% off. Most of the measured lines were read in abstracts, reviews and tables, and no mode in a gap of the host's bands was among them.", "known_error": "In 95 defects in oxides, nitrides and other crystals with wide gaps, a cell of about twice this size changed local modes by 0.5% on average and 2.6% at most, but for one that relaxed otherwise. A 2×2×2 k-mesh changed those of about 120 defects by 0.2% on average and 3% at most. Harder PAW files at 950 eV changed 115 defects' modes by 0.5% on average and 7% at most. Moving every atom changed three defects' by at most 0.2%. A mode near a band's edge can count as local in one cell and not in another, and one can be missed if it's weakly localised, above all in a gap, or if it lies mostly on a displaced neighbour. Under 1,000 cm⁻¹ HSE06's values, which come from its forces, are now and then rough. ", "definitions": "A local mode here lies outside the perfect crystal's phonon bands (over 1% above their top, or in a gap and 2.5% clear of them), and has at least 30% of its kinetic energy on the light atoms and their neighbours. The defect's other atoms may have modes of their own, which are given apart, and only where they were calculated and lie over 2% above the bands. The point group is that of the atoms within about 3 Å of the defect, to 0.05 Å. Modes that it makes degenerate are given as one, at their mean, since the cell's shape and its k-points can split them, and can lower the point group too. Wavenumbers are harmonic unless they're called anharmonic, and are for each element's commonest isotope. Whether a mode shows in infrared absorption or Raman scattering isn't calculated. A light atom's force constants and own wavenumbers are with every other atom held, along its three principal axes, and aren't lines of a spectrum. Its quartiles are those of the wavenumbers among which its kinetic energy along that axis is shared once all atoms move. Inside the host's bands these are rough, since they rest mostly on the perfect crystal's force constants, and are no sharp lines. A small v is a vacancy.", "notes": ["In the search r²SCAN preferred a somewhat different structure, so in r²SCAN this one may be metastable."], "structure_in_r²SCAN": {"shape": "One Si lies 0.55 Å from a 6-fold site of Y, with 3 O at 1.73 to 1.80 Å. One Al lies 0.39 Å from a 6-fold site of Y, with 4 O at 1.79 to 1.88 Å. Those two atoms are 3.93 Å apart.", "point_group": "C1", "atoms_Å": {"Si#1": "0.000 0.000 0.000", "Al#2": "2.482 -0.478 3.013", "O#3": "0.518 1.089 1.235", "O#4": "1.904 -1.824 1.986", "O#5": "1.126 0.686 -1.227", "O#6": "-1.451 0.829 -0.669", "O#7": "3.632 -1.331 4.132", "O#8": "3.545 0.584 1.941", "O#9": "1.517 0.701 4.115", "O#10": "-1.666 -2.317 -1.380", "O#11": "0.654 -2.155 4.470", "O#12": "1.157 -1.434 7.124", "O#13": "-1.774 -1.696 2.039"}, "largest_force_left_eV/Å": 0.005}, "electrons_in_r²SCAN": {"net_spin_μB": 0, "least_gap_within_one_spin_at_the_k_point_eV": 2.35, "energies_of_other_net_spins_above_it_unrelaxed_eV": {"2 μB": 2.49}}, "top_of_the_host's_phonon_bands_in_r²SCAN": "619 cm⁻¹, from the force constants of a perfect cell of 160 sites. Those lack the long-range field of the longest longitudinal optical waves, which may lie higher, or in a gap. Without that field a gap among the optical bands can also close, and a mode in it then isn't listed.", "local_modes": [{"r²SCAN_wavenumber_cm⁻¹": 714, "degeneracy": 1, "lies": "15% above the host's phonon bands", "shares_of_its_kinetic_energy": {"O#3": 0.33, "O#4": 0.25, "Si#1": 0.13, "Al#2": 0.11, "O#7": 0.03, "O#5": 0.03}, "moves_for_a_longest_of_1": {"Si#1": "-0.15 -0.36 -0.26", "Al#2": "-0.04 -0.39 -0.19", "O#3": "0.15 0.57 0.81", "O#4": "0.26 0.64 0.51", "O#5": "0.21 0.09 -0.18", "O#6": "-0.13 0.11 -0.02", "O#7": "-0.18 0.15 -0.17", "O#8": "-0.09 -0.01 0.08", "O#9": "-0.02 0.06 -0.06", "O#10": "0.01 -0.02 -0.05", "O#11": "0.05 0.12 0.12", "O#12": "0.00 0.03 -0.07", "O#13": "-0.13 0.12 0.07"}, "changes_of_bonds_with_those_moves": {"Si#1–O#3": 1.44, "Si#1–O#6": 0.11, "Si#1–O#5": 0.33, "Al#2–O#4": -1.27, "Al#2–O#7": -0.34, "Al#2–O#9": 0.35}, "isotopes_in_r²SCAN": [{"change": "³⁰Si in place of ²⁸Si at Si#1", "wavenumber_cm⁻¹": 711, "shift_cm⁻¹": -2.8}], "by_method_cm⁻¹": {"r²SCAN": 714, "HSE06": 715, "PBEsol": 676, "RPBE": 689, "r²SCAN with harder PAW files at 950 eV": 718}, "methods'_range_as_%_of_their_mean": 5.5}, {"r²SCAN_wavenumber_cm⁻¹": 683, "degeneracy": 1, "lies": "10% above the host's phonon bands", "shares_of_its_kinetic_energy": {"O#4": 0.34, "O#3": 0.28, "Al#2": 0.14, "Si#1": 0.1}, "moves_for_a_longest_of_1": {"Si#1": "-0.11 -0.30 -0.26", "Al#2": "0.20 0.31 0.32", "O#3": "0.08 0.52 0.73", "O#4": "-0.30 -0.77 -0.57", "O#5": "0.12 0.03 -0.13", "O#6": "-0.07 0.06 0.02", "O#7": "0.04 -0.04 0.04", "O#8": "0.00 0.09 -0.09", "O#9": "-0.10 0.06 -0.10", "O#11": "-0.10 -0.11 -0.18", "O#13": "0.17 -0.14 0.02"}, "changes_of_bonds_with_those_moves": {"Si#1–O#3": 1.28, "Si#1–O#5": 0.17, "Al#2–O#4": 1.48, "Al#2–O#7": -0.12, "Al#2–O#9": -0.25}, "isotopes_in_r²SCAN": [{"change": "³⁰Si in place of ²⁸Si at Si#1", "wavenumber_cm⁻¹": 681, "shift_cm⁻¹": -2.4}], "by_method_cm⁻¹": {"r²SCAN": 683, "HSE06": 680, "PBEsol": 649, "RPBE": 658, "r²SCAN with harder PAW files at 950 eV": 685}, "methods'_range_as_%_of_their_mean": 5.2}, {"r²SCAN_wavenumber_cm⁻¹": 671, "degeneracy": 1, "lies": "8% above the host's phonon bands", "motion": "It mainly stretches O#7–Al#2.", "shares_of_its_kinetic_energy": {"O#7": 0.5, "Al#2": 0.13, "O#13": 0.06, "O#11": 0.06}, "moves_for_a_longest_of_1": {"Si#1": "0.01 -0.08 0.01", "Al#2": "-0.26 0.15 -0.26", "O#3": "-0.02 0.11 0.12", "O#4": "-0.01 -0.12 -0.12", "O#5": "0.11 0.01 -0.14", "O#6": "-0.11 0.05 -0.04", "O#7": "0.66 -0.34 0.67", "O#8": "0.13 0.10 -0.05", "O#9": "-0.05 0.07 0.10", "O#10": "0.03 0.00 -0.10", "O#11": "0.11 0.07 0.31", "O#12": "0.03 -0.02 -0.07", "O#13": "-0.26 0.21 0.06"}, "changes_of_bonds_with_those_moves": {"Si#1–O#3": 0.19, "Si#1–O#6": 0.17, "Si#1–O#5": 0.19, "Al#2–O#7": 1.38}, "isotopes_in_r²SCAN": [{"change": "¹⁸O in place of ¹⁶O at O#7", "no_value": "It then mixes with other modes, or no longer counts as local."}], "by_method_cm⁻¹": {"r²SCAN": 671, "HSE06": 666, "PBEsol": 638, "RPBE": 651, "r²SCAN with harder PAW files at 950 eV": 671}, "methods'_range_as_%_of_their_mean": 5.1}, {"r²SCAN_wavenumber_cm⁻¹": 641, "degeneracy": 1, "lies": "4% above the host's phonon bands, but so near them that the longest longitudinal optical waves, which the cell lacks, may reach it", "motion": "It's mostly a motion of other atoms, with under a tenth of its kinetic energy on Si#1 and Al#2.", "shares_of_its_kinetic_energy": {"O#13": 0.22, "O#8": 0.13, "Al#2": 0.09, "O#11": 0.07, "O#10": 0.05, "O#4": 0.05, "O#7": 0.04}, "moves_for_a_longest_of_1": {"Si#1": "0.01 -0.07 0.07", "Al#2": "-0.01 -0.20 0.44", "O#3": "0.09 -0.01 -0.22", "O#4": "0.00 -0.24 -0.39", "O#5": "0.06 0.16 0.05", "O#6": "-0.04 0.09 -0.01", "O#7": "-0.21 0.23 -0.26", "O#8": "0.43 0.46 -0.44", "O#10": "0.29 -0.01 -0.35", "O#11": "0.00 0.27 0.47", "O#12": "-0.09 0.00 0.01", "O#13": "-0.72 0.68 0.14"}, "changes_of_bonds_with_those_moves": {"Si#1–O#3": -0.14, "Si#1–O#6": 0.14, "Si#1–O#5": 0.14, "Al#2–O#4": 0.49, "Al#2–O#7": -0.75, "Al#2–O#8": 1.15}}, {"r²SCAN_wavenumber_cm⁻¹": 630, "degeneracy": 1, "lies": "2% above the host's phonon bands, but so near them that the longest longitudinal optical waves, which the cell lacks, may reach it", "motion": "It's mostly a motion of other atoms, with under a tenth of its kinetic energy on Si#1 and Al#2.", "shares_of_its_kinetic_energy": {"O#11": 0.15, "O#8": 0.13, "O#13": 0.12, "Al#2": 0.07, "O#12": 0.06, "O#7": 0.05, "O#10": 0.04, "O#5": 0.02}, "moves_for_a_longest_of_1": {"Si#1": "-0.17 -0.11 0.08", "Al#2": "-0.43 -0.28 0.02", "O#3": "0.22 0.07 -0.23", "O#4": "0.00 0.21 0.26", "O#5": "0.34 0.14 -0.03", "O#6": "0.09 0.07 0.02", "O#7": "0.42 -0.18 0.33", "O#8": "0.47 0.56 -0.57", "O#9": "0.07 0.15 -0.04", "O#10": "0.39 -0.17 -0.28", "O#11": "-0.17 -0.55 -0.82", "O#12": "0.42 0.12 0.47", "O#13": "0.73 -0.55 -0.07"}, "changes_of_bonds_with_those_moves": {"Si#1–O#5": 0.49, "Al#2–O#4": -0.65, "Al#2–O#7": 0.68, "Al#2–O#8": 1.34}}], "modes_above_the_bands_on_the_defect's_other_atoms": [{"r²SCAN_wavenumber_cm⁻¹": 656, "atom_with_the_largest_share": "O (55%), 3.2 Å from the nearest light atom, with Y at 2.13 Å, Y at 2.13 Å and Y at 2.20 Å"}], "light_atoms_in_r²SCAN": [{"atom": "Si#1", "neighbours_Å": {"O#3": 1.726, "O#6": 1.801, "O#5": 1.801}, "principal_axes": [{"axis": "-0.44 -0.80 -0.42", "force_constant_eV/Å²": 22.5, "own_wavenumber_cm⁻¹": 468, "quartiles_cm⁻¹": [290, 430, 600]}, {"axis": "0.33 -0.57 0.75", "force_constant_eV/Å²": 16.6, "own_wavenumber_cm⁻¹": 401, "quartiles_cm⁻¹": [250, 360, 510]}, {"axis": "0.84 -0.19 -0.51", "force_constant_eV/Å²": 12.8, "own_wavenumber_cm⁻¹": 353, "quartiles_cm⁻¹": [170, 290, 470]}]}, {"atom": "Al#2", "neighbours_Å": {"O#4": 1.79, "O#7": 1.817, "O#8": 1.845, "O#9": 1.881}, "principal_axes": [{"axis": "-0.27 -0.74 -0.62", "force_constant_eV/Å²": 23.6, "own_wavenumber_cm⁻¹": 487, "quartiles_cm⁻¹": [290, 430, 630]}, {"axis": "0.41 -0.67 0.62", "force_constant_eV/Å²": 19.7, "own_wavenumber_cm⁻¹": 445, "quartiles_cm⁻¹": [250, 420, 530]}, {"axis": "0.87 0.09 -0.48", "force_constant_eV/Å²": 16.7, "own_wavenumber_cm⁻¹": 410, "quartiles_cm⁻¹": [240, 410, 480]}]}], "bonds_by_method_Å": {"Si#1–O#3": {"r²SCAN": 1.726, "HSE06": 1.726, "PBEsol": 1.744, "RPBE": 1.748, "r²SCAN with harder PAW files at 950 eV": 1.728}, "mean from Al#2 to O#4, O#7 and O#8": {"r²SCAN": 1.817, "HSE06": 1.821, "PBEsol": 1.836, "RPBE": 1.83, "r²SCAN with harder PAW files at 950 eV": 1.817}}, "host_crystal": {"primitive_cell_Å": ["5.3045 5.3045 5.3045", "5.3045 -5.3045 -5.3045", "-5.3045 5.3045 -5.3045"], "supercell_matrices": {"80 sites": [[1, 0, 1], [0, 1, 1], [-1, -1, 0]]}}, "run_times": ["r²SCAN relaxation, force constants and local modes, in VASP, in the small cell (80 atoms): 10,203 s on 16 vCPUs (AMD EPYC).", "HSE06 relaxation and displacements, in VASP, in the small cell (80 atoms): 5,517 s on 32 vCPUs (Intel Xeon).", "PBEsol relaxation and displacements, in VASP, in the small cell (80 atoms): 1,142 s on 16 vCPUs (Intel Xeon).", "RPBE relaxation and displacements, in VASP, in the small cell (80 atoms): 1,179 s on 16 vCPUs (Intel Xeon).", "r²SCAN relaxation and displacements, in VASP, in the small cell, with harder PAW files at 950 eV (80 atoms): 7,383 s on 16 vCPUs (AMD EPYC).", "r²SCAN single point at another spin, in VASP, in the small cell (80 atoms): 323 s on 16 vCPUs (AMD EPYC)."]}